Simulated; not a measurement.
{"subject": "Segregation of Pd to the Σ9 (114)[1-10] symmetric tilt boundary of Cu (fcc)", "series": ["Guests at the Σ9 (114)[1-10] symmetric tilt boundary of Cu (fcc), in which the guest changes", "Pd at the grain boundaries of Cu (fcc), in which the boundary changes", "Pd at the Σ9 (114)[1-10] symmetric tilt boundary of fcc metals, in which the host changes"], "method": "Plane-wave PAW r²SCAN, at a cutoff of 450 eV, with no spin–orbit coupling, zero-point energy or entropy. The periodic cell has 216 sites and one guest for every 1.08 nm² of the boundary, 10.1 Å from its images. Its size is fixed, and its second boundary, whose atoms are held, is 11.5 Å away. The learned potential PET-MAD proposed forms at the boundary from 24 starts. r²SCAN relaxed 6 of those forms, mostly the likeliest to be lowest. The perfect crystal, in a cell of 108 sites, was searched likewise. The starts had the guest both on sites and in holes, and an atom that it replaces goes to the perfect crystal. A guest beside a vacancy wasn't tried, and a large one may lie lower there. Relaxations ran to 0.015 eV/Å, looser than the program's default, on 4 k-points with a Gaussian smearing of 0.25 eV. Each energy is a single point on 24 k-points, at a smearing of 0.15 eV, with a search for lower electronic states, extrapolated to no smearing. In those the program solves a few k-points and interpolates to the rest, which isn't its default, and the search's trials take a coarser mesh. The other cells' meshes are about as dense. The other methods are such single points on r²SCAN's lowest structures, scaled to their own volume of Cu: PBEsol (360 eV, lengths × 0.9964) and RPBE (360 eV, lengths × 1.0269). Neighbours are an element's atoms up to 1.25 times as far as its nearest. A segregation energy is a form's energy less that of the guest's lowest form in the perfect crystal, so a negative one means that the boundary binds it. Whether the guest would dissolve or precipitate isn't tested.", "known_errors": "In our tests on 14 cases in metals, twice the area moved the lowest segregation energy by 0.04 eV on average (6% of the mean size, and at most 0.20 eV), and the change in the work of separation by 0.05 eV on average (5% of the mean size, and at most 0.39 eV). Harder searches on other potentials found a form over 0.05 eV lower, in the bulk or at the boundary, in none of 40 random cases, and on the faces in 1 of 40.", "lab_check": "This sort missed its lab check, of segregation energies in metals. Differences between guests' enthalpies in one metal were off by 0.43 eV, or 139% of their measured size. The median of three of our higher-energy boundaries stood for a polycrystal. Ours is the lowest site's energy at 0 K, while a measurement is made hot, and averages over many sites.", "clean_boundary": {"method": "r²SCAN", "crystal": "fcc", "sigma": 9, "disorientation_deg": 38.94, "energy_J_m2": 0.664, "excess_volume_A": 0.12, "work_of_separation_J_m2": 3.12, "roomiest_hole_radius_A": 1.9, "roomiest_hole_radius_in_the_bulk_A": 1.79, "repeat_in_coincidence_cells": 1, "found_by": "A search of 12,279 trials on interatomic potentials, ranked by the learned PET-MAD, varied the grains' slide, the boundary's number of atoms and its repeat, at the crystal's composition. r²SCAN relaxed the lowest candidates, and this is the lowest of those that ended soundly, or the simplest that ties with it."}, "in_the_perfect_crystal": [{"form": "in place of Cu", "r²SCAN": {"site_without_the_guest": {"neighbours": "12 Cu at a mean 2.53 Å", "Voronoi_volume_A3": 11.4}, "guest_to_neighbours_A": {"Cu": [2.57, 2.57, 2.57, 2.57, 2.57, 2.57, 2.57, 2.57, 2.57, 2.57, 2.57, 2.57]}, "guest_Voronoi_volume_A3": 12.0, "largest_move_of_the_host_A": 0.04, "guest_Bader_charge_e": -0.41}}], "at_the_boundary": [{"form": "in place of Cu, 2.0 Å from the plane (the roomiest site)", "such_places_per_nm2": 7.37, "r²SCAN": {"site_without_the_guest": {"neighbours": "13 Cu at a mean 2.64 Å", "Voronoi_volume_A3": 12.6}, "guest_to_neighbours_A": {"Cu": [2.58, 2.58, 2.65, 2.67, 2.68, 2.68, 2.69, 2.69, 2.7, 2.7, 2.7, 2.71, 2.73]}, "guest_Voronoi_volume_A3": 13.2, "largest_move_of_the_host_A": 0.06, "guest_Bader_charge_e": -0.36, "segregation_energy_eV": -0.33}}, {"form": "in place of Cu, 3.6 Å from the plane", "such_places_per_nm2": 7.37, "r²SCAN": {"site_without_the_guest": {"neighbours": "12 Cu at a mean 2.56 Å", "Voronoi_volume_A3": 11.7}, "guest_to_neighbours_A": {"Cu": [2.47, 2.56, 2.57, 2.57, 2.58, 2.58, 2.62, 2.62, 2.65, 2.65, 2.67, 2.67]}, "guest_Voronoi_volume_A3": 12.4, "largest_move_of_the_host_A": 0.1, "guest_Bader_charge_e": -0.41, "segregation_energy_eV": -0.09}}, {"form": "in place of Cu, 1.0 Å from the plane", "such_places_per_nm2": 7.37, "r²SCAN": {"site_without_the_guest": {"neighbours": "12 Cu at a mean 2.55 Å", "Voronoi_volume_A3": 11.6}, "guest_to_neighbours_A": {"Cu": [2.5, 2.5, 2.51, 2.55, 2.56, 2.57, 2.57, 2.67, 2.67, 2.68, 2.68, 2.7]}, "guest_Voronoi_volume_A3": 12.3, "largest_move_of_the_host_A": 0.08, "guest_Bader_charge_e": -0.4, "segregation_energy_eV": -0.02}}, {"form": "in place of Cu, 3.2 Å from the plane", "such_places_per_nm2": 7.37, "r²SCAN": {"site_without_the_guest": {"neighbours": "12 Cu at a mean 2.53 Å", "Voronoi_volume_A3": 11.4}, "guest_to_neighbours_A": {"Cu": [2.53, 2.53, 2.55, 2.55, 2.56, 2.56, 2.56, 2.56, 2.57, 2.57, 2.65, 2.67]}, "guest_Voronoi_volume_A3": 12.0, "largest_move_of_the_host_A": 0.07, "guest_Bader_charge_e": -0.42, "segregation_energy_eV": 0.04}}, {"form": "in place of Cu, on the plane", "such_places_per_nm2": 7.37, "r²SCAN": {"site_without_the_guest": {"neighbours": "12 Cu at a mean 2.54 Å", "Voronoi_volume_A3": 11.5}, "guest_to_neighbours_A": {"Cu": [2.49, 2.49, 2.53, 2.53, 2.56, 2.56, 2.58, 2.58, 2.67, 2.68, 2.68, 2.68]}, "guest_Voronoi_volume_A3": 12.2, "largest_move_of_the_host_A": 0.07, "guest_Bader_charge_e": -0.43, "segregation_energy_eV": 0.05}}, {"form": "in place of Cu, 1.6 Å from the plane (the tightest site)", "such_places_per_nm2": 7.37, "r²SCAN": {"site_without_the_guest": {"neighbours": "12 Cu at a mean 2.52 Å", "Voronoi_volume_A3": 11.3}, "guest_to_neighbours_A": {"Cu": [2.49, 2.49, 2.53, 2.54, 2.56, 2.56, 2.56, 2.57, 2.58, 2.59, 2.68, 2.69]}, "guest_Voronoi_volume_A3": 12.0, "largest_move_of_the_host_A": 0.08, "guest_Bader_charge_e": -0.43, "segregation_energy_eV": 0.06}}], "lowest_form": {"segregation_energy_eV": {"r²SCAN": -0.33, "PBEsol": -0.32, "RPBE": -0.25}, "agreement": "The methods agree on the sign. In r²SCAN, PBEsol and RPBE the boundary binds the guest. They span 0.08 eV, or 24% of the largest."}, "cohesion": {"method": "The cell is parted at the weakest cut that was found for the clean boundary (others may be as weak) by 13 Å of vacuum, with a dipole correction, and relaxed. The change in the work of separation is the guest's energy on the faces less that in its lowest form at the boundary (Rice and Wang's measure), so a positive one strengthens it and a negative one embrittles it. This is ideal brittle parting, with no plasticity, and it matters only as far as the guest gathers there. r²SCAN relaxed 4 of the potential's forms on the faces.", "lab_check": "This sort passed its lab check, of the sign of a guest's effect on cohesion in metals. Most of those measurements are loose, and the size of the change is unchecked.", "with_the_guest_in_its_lowest_form_on_or_just_under_either_face": {"form": "in place of Cu, 2.0 Å beneath the outermost plane of a face, though open to the vacuum", "r²SCAN": {"site_without_the_guest": {"neighbours": "10 Cu at a mean 2.57 Å"}, "guest_to_neighbours_A": {"Cu": [2.58, 2.58, 2.6, 2.61, 2.62, 2.62, 2.63, 2.63, 2.67, 2.68]}, "largest_move_of_the_host_A": 0.06, "guest_Bader_charge_e": -0.39, "change_in_work_function_eV": 0.01, "segregation_energy_eV": -0.26}, "change_in_work_of_separation_eV_per_guest": {"r²SCAN": 0.07, "PBEsol": 0.09, "RPBE": 0.07}, "at_this_coverage": {"r²SCAN": {"J_m2": 0.01, "percent_of_the_clean_work": 0.3}}, "agreement": "The methods agree on the sign. In r²SCAN, PBEsol and RPBE it raises the work of separation of the boundary. They span 0.02 eV, or 22% of the largest."}, "with_the_guest_left_where_that_cut_finds_it": "the same form"}, "structure": {"about": "The lowest form at the boundary, relaxed in r²SCAN, in Å, from the guest outwards. The boundary is normal to z.", "cell": [[10.113, 0.0, 0.0], [5.057, 10.727, 0.0], [0.0, 0.0, 22.992]], "atoms": "Pd 0.00 0.00 0.00; Cu -2.58 0.01 -0.01; Cu 2.58 0.01 0.00; Cu 0.00 -2.38 -1.17; Cu 0.00 2.64 0.42; Cu 1.27 -2.13 1.01; Cu -1.27 -2.13 1.01; Cu 1.27 1.27 2.00; Cu -1.27 1.27 2.00; Cu -1.27 1.76 -1.60; Cu 1.27 1.76 -1.60; Cu 1.27 -0.55 -2.33; Cu -1.27 -0.55 -2.33; Cu 0.00 -0.78 2.62; Cu 2.52 -2.34 -1.15; Cu -2.53 -2.34 -1.15; Cu -2.53 2.61 0.41; Cu 2.53 2.61 0.41; Cu -2.52 -0.77 2.60; Cu 2.52 -0.77 2.60; Cu 0.00 1.17 -3.75; Cu 0.00 1.12 4.16; Cu 3.79 -2.10 0.99; Cu -3.79 -2.10 0.99; Cu 3.79 1.25 1.98; Cu 1.26 -4.27 -0.14; Cu -3.79 1.25 1.98; Cu -1.27 -4.27 -0.14; Cu -3.79 1.75 -1.59; Cu 3.80 1.75 -1.59; Cu 3.79 -0.54 -2.31; Cu -3.80 -0.54 -2.31; Cu 0.00 3.29 3.03; Cu 1.27 4.19 -1.03; Cu -1.27 4.19 -1.03; Cu 1.26 -2.92 -3.25; Cu -1.27 -2.92 -3.25; Cu 0.00 -1.14 -4.46; Cu 0.00 3.49 -3.05; Cu 0.00 -4.16 2.05; Cu 2.53 1.17 -3.76; Cu -2.53 1.17 -3.76; Cu 1.26 -2.75 3.58; Cu -1.26 -2.75 3.58; Cu 1.26 4.57 1.40; Cu -1.27 4.57 1.40; Cu -2.53 1.11 4.16; Cu 2.53 1.12 4.16; Cu 5.06 0.01 -0.01; Cu 2.53 3.29 3.03; Cu -2.53 3.29 3.03; Cu 0.00 -1.18 5.03; Cu 2.53 -1.14 -4.46; Cu -2.53 -1.14 -4.46; Cu 0.00 -4.78 -2.22; Cu 2.53 -4.15 2.05; Cu -2.53 -4.15 2.05; Cu 2.53 3.49 -3.05; Cu -2.53 3.49 -3.05; Cu -5.06 -2.34 -1.15; Cu -3.79 -4.26 -0.14; Cu 5.06 2.61 0.41; Cu 3.79 4.18 -1.03; Cu -5.06 -0.77 2.60; Cu -2.53 -1.18 5.02; Cu 2.53 -1.18 5.02; Cu -3.79 -2.91 -3.24; Cu 2.53 -4.77 -2.22; Cu -2.53 -4.77 -2.22; Cu -3.79 -2.74 3.58; Cu 1.26 2.89 -5.19; Cu -1.27 2.89 -5.19; Cu 1.26 0.60 -5.92; Cu -1.27 0.60 -5.92; Cu 3.79 4.56 1.39; Cu 1.26 3.03 5.17; Cu -1.27 3.03 5.17; Cu 1.26 0.59 6.23; Cu -1.27 0.59 6.23; Cu -0.01 -3.61 -5.28; Cu 5.05 1.17 -3.75; Cu 5.06 1.11 4.16; Cu 0.00 -3.61 5.58; Cu 5.05 3.28 3.03; Cu 1.26 -5.35 4.03; Cu -1.27 -5.35 4.03; Cu -5.06 -1.14 -4.45; Cu 1.26 -1.84 -6.47; Cu -1.27 -1.84 -6.47; Cu -5.06 -4.14 2.04; Cu 5.05 3.48 -3.05; Cu 2.52 -3.61 -5.27; Cu -2.54 -3.61 -5.27; Cu 1.26 5.27 -4.25; Cu -1.27 5.27 -4.25; Cu 3.79 2.89 -5.20; Cu 3.79 0.60 -5.92; Cu -3.80 0.60 -5.92; Cu 3.79 3.03 5.17; Cu 2.53 -3.61 5.58; Cu -2.53 -3.61 5.58; Cu -5.06 -1.18 5.03; Cu -5.06 -4.77 -2.22; Cu 3.79 0.59 6.23; Cu -3.79 0.59 6.23; Cu 1.26 -1.88 7.05; Cu -1.27 -1.88 7.05; Cu -6.32 -4.26 -0.14; Cu 6.32 4.17 -1.03; Cu 0.00 2.45 7.25; Cu -6.32 -2.91 -3.24; Cu -3.80 -5.35 4.02; Cu 3.79 -1.83 -6.47; Cu -3.80 -1.83 -6.47; Cu 3.79 5.27 -4.25; Cu -6.32 -2.74 3.58; Cu -0.01 2.34 -7.48; Cu -0.01 4.69 -6.34; Cu -0.01 -0.27 -7.91; Cu 6.32 4.56 1.39; Cu 0.00 4.83 6.31; Cu 2.52 2.45 7.25; Cu -2.53 2.45 7.25; Cu -5.06 -3.60 -5.27; Cu 3.79 -1.87 7.04; Cu -3.79 -1.87 7.04; Cu 2.52 2.34 -7.48; Cu -2.54 2.34 -7.48; Cu 0.00 -0.10 8.25; Cu 2.52 4.69 -6.34; Cu -2.53 4.69 -6.34; Cu 2.52 -0.27 -7.91; Cu -2.54 -0.27 -7.91; Cu 2.52 4.83 6.31; Cu -2.53 4.83 6.31; Cu -5.06 -3.60 5.58; Cu 1.26 -4.12 -7.35; Cu -1.27 -4.12 -7.35; Cu 2.52 -0.10 8.25; Cu -2.53 -0.10 8.25; Cu 6.32 2.89 -5.20; Cu 6.32 3.03 5.17; Cu 1.26 -4.19 7.75; Cu -1.27 -4.19 7.75; Cu 5.05 2.45 7.26; Cu -6.33 -5.35 4.02; Cu -3.80 -4.12 -7.35; Cu 1.26 -2.23 -8.89; Cu -1.27 -2.23 -8.89; Cu 6.32 5.27 -4.25; Cu 5.05 2.34 -7.48; Cu 5.05 4.69 -6.34; Cu -5.06 -0.27 -7.91; Cu 5.05 4.83 6.32; Cu 0.00 -2.47 9.19; Cu 1.26 1.76 9.27; Cu -1.27 1.76 9.27; Cu 1.26 4.23 8.45; Cu -1.27 4.23 8.45; Cu -3.80 -4.18 7.75; Cu 1.26 1.12 -9.46; Cu -1.27 1.12 -9.46; Cu 1.26 4.44 -8.48; Cu -1.27 4.44 -8.48; Cu -5.06 -0.10 8.25; Cu 2.52 -2.47 9.19; Cu -2.53 -2.47 9.19; Cu 3.79 -2.23 -8.89; Cu -3.80 -2.23 -8.89; Cu 3.79 1.76 9.28; Cu -3.80 1.76 9.27; Cu 3.78 4.23 8.46; Cu 3.79 1.12 -9.46; Cu -3.80 1.12 -9.46; Cu 3.79 4.44 -8.48; Cu -0.01 -4.24 -9.53; Cu 1.26 -0.67 10.34; Cu -1.27 -0.67 10.34; Cu -6.33 -4.12 -7.35; Cu -0.01 -0.92 -10.51; Cu -0.01 3.14 -10.10; Cu 2.52 -4.24 -9.53; Cu -2.54 -4.24 -9.53; Cu -5.06 -2.47 9.19; Cu -6.33 -4.18 7.75; Cu 2.52 -0.92 -10.51; Cu -2.54 -0.92 -10.51; Cu 2.52 3.14 -10.10; Cu -2.54 3.14 -10.10; Cu -0.01 -4.76 9.92; Cu 3.79 -0.67 10.34; Cu -3.80 -0.67 10.34; Cu -0.01 3.53 10.47; Cu 2.52 -4.76 9.92; Cu -2.54 -4.76 9.92; Cu 2.52 3.53 10.47; Cu -2.54 3.53 10.47; Cu 6.31 4.23 8.46; Cu -0.01 1.24 11.35; Cu 6.31 4.44 -8.48; Cu -5.06 -4.24 -9.53; Cu 2.52 1.24 11.35; Cu -2.54 1.24 11.35; Cu -5.06 -0.92 -10.51; Cu 5.05 3.14 -10.10; Cu 1.26 -3.02 11.48; Cu -1.27 -3.02 11.48; Cu -5.07 -4.76 9.92; Cu 5.05 3.53 10.47; Cu 1.26 5.10 -11.08; Cu -1.27 5.10 -11.08; Cu -3.80 -3.02 11.48; Cu 5.05 1.24 11.35; Cu 3.79 5.10 -11.08; Cu -6.33 -3.02 11.48; Cu 6.31 5.10 -11.08"}, "run_times": ["relaxations with the learned potential PET-MAD, which propose the guest's sites, 3 runs (108 to 216 atoms): 156 to 500 s each on 16 vCPUs (AMD EPYC).", "r²SCAN relaxation, 4 runs (108 to 109 atoms): 95 to 581 s each on 8 vCPUs (AMD EPYC, Intel Xeon).", "r²SCAN single point, with a search for lower electronic states, in the DFT code, 2 runs (108 atoms): 354 to 399 s each on 16 vCPUs (AMD EPYC).", "PBEsol stresses of the perfect crystal, for its lattice, in the DFT code (1 atoms): 4 s on 16 vCPUs (AMD EPYC).", "PBEsol single point, with a search for lower electronic states, in the DFT code, 2 runs (108 atoms): 319 to 755 s each on 8 vCPUs (AMD EPYC, AMD EPYC 9755).", "RPBE stresses of the perfect crystal, for its lattice, in the DFT code (1 atoms): 5 s on 16 vCPUs (AMD EPYC).", "RPBE single point, with a search for lower electronic states, in the DFT code, 2 runs (108 atoms): 466 to 731 s each on 8 vCPUs (AMD EPYC, Intel Xeon).", "r²SCAN relaxation, 8 runs (216 atoms): 169 to 387 s each on 16 vCPUs (AMD EPYC, AMD EPYC 9755, Intel Xeon).", "r²SCAN single point, with a search for lower electronic states, in the DFT code, 2 runs (216 atoms): 58 to 85 s each on one H200.", "r²SCAN single point, with a search for lower electronic states, in the DFT code, 8 runs (216 atoms): 61 to 100 s each on one H100.", "PBEsol single point, with a search for lower electronic states, in the DFT code, 2 runs (216 atoms): 36 to 43 s each on one H100.", "PBEsol single point, with a search for lower electronic states, in the DFT code, 2 runs (216 atoms): 36 to 44 s each on one H200.", "RPBE single point, with a search for lower electronic states, in the DFT code, 2 runs (216 atoms): 35 to 54 s each on one H100.", "RPBE single point, with a search for lower electronic states, in the DFT code, 2 runs (216 atoms): 36 to 41 s each on one H200.", "r²SCAN relaxation (216 atoms): 21 s on one H200.", "r²SCAN relaxation, 5 runs (216 atoms): 19 to 21 s each on one H100."]}